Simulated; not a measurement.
{"series": "Selective deposition: Hf(NMe₂)₄ [tetrakis(dimethylamido)hafnium] on a layer of CF₃C₂H₄SH [3,3,3-trifluoropropanethiol] on each surface", "what_changes": "the surface", "about": "These values are gathered from the members' own records, and the series may have further members that aren't given here. A pair of members is compared in the methods that have both. The methods disagree on it if two put it in opposite orders, each by more than any stated margin, and it's otherwise too close to tell if one is within that margin. Signs are counted likewise. A percentage is null where the mean size is within the margin. Agreement between methods doesn't show that they're right.", "quantities": [{"quantity": "the whole precursor's adsorption energy on the full layer, in eV", "methods_and_checks": ["Plane-wave PAW DFT on slabs in the DFT code. Learned potentials proposed the structures, r²SCAN+rVV10 converged them, and any other method is a single point on those. Energies have no zero-point terms. Each member has the fastest of its searched reactions, by transition-state theory at 250 °C and 10 Pa, so the sort can change along the series. A product can fall back until its by-product leaves, or until a further step uses it up, which is assumed to take a second. An H atom that splits off an arriving molecule on a metal is assumed not to return. The layer is one packing in a small periodic cell, on an ideal slab, and a missing molecule repeats in every cell. A real layer has a range of gaps, and boundaries and dirt, and can spread aside to make room. A co-reactant can also change it, as by hydrolysing a silane's remaining ligands. So these numbers don't say whether a real film grows. No barrier in a layer has been checked against a measurement. Forty cases on layers were searched again, from another seed and with twice the effort. In r²SCAN+rVV10, 76 bound states moved by 0.06 eV on average (5% of the binding), and three were lower by 0.2 to 0.9 eV. 126 reactions' tops moved by 0.15 eV (13% of their mean distance from the gas's level): 12 were lower by 0.2 to 1.3 eV, and 14 higher by 0.2 to 1.0. So the fastest rate at 250 °C moved over a hundredfold on 17 of 75 faces. Both searches share their potentials and their rules for sites, and can miss the same path. These are calculated steps on ideal slabs, and no forecast of whether or where a film grows, even where the methods agree. A rule that we built on such steps called 22 of 50 published cases of selective deposition rightly (44%), where always saying “no selectivity” gets 25."], "members": [{"member": "amorphous HfO₂ with 6.7 OH per nm²", "r²SCAN+rVV10": -0.8, "rev-vdW-DF2": -0.69, "optB88-vdW": -1.07, "HSE06-D3(BJ)": -0.81, "ωB97M-V": -0.89}, {"member": "bare Ru(0001)", "r²SCAN+rVV10": -0.54, "rev-vdW-DF2": -0.45, "optB88-vdW": -0.73}]}, {"quantity": "the energy of the fastest reaction's top on the full layer, from the reactants, in eV", "methods_and_checks": ["Plane-wave PAW DFT on slabs in the DFT code. Learned potentials proposed the structures, r²SCAN+rVV10 converged them, and any other method is a single point on those. Energies have no zero-point terms. Each member has the fastest of its searched reactions, by transition-state theory at 250 °C and 10 Pa, so the sort can change along the series. A product can fall back until its by-product leaves, or until a further step uses it up, which is assumed to take a second. An H atom that splits off an arriving molecule on a metal is assumed not to return. The layer is one packing in a small periodic cell, on an ideal slab, and a missing molecule repeats in every cell. A real layer has a range of gaps, and boundaries and dirt, and can spread aside to make room. A co-reactant can also change it, as by hydrolysing a silane's remaining ligands. So these numbers don't say whether a real film grows. No barrier in a layer has been checked against a measurement. Forty cases on layers were searched again, from another seed and with twice the effort. In r²SCAN+rVV10, 76 bound states moved by 0.06 eV on average (5% of the binding), and three were lower by 0.2 to 0.9 eV. 126 reactions' tops moved by 0.15 eV (13% of their mean distance from the gas's level): 12 were lower by 0.2 to 1.3 eV, and 14 higher by 0.2 to 1.0. So the fastest rate at 250 °C moved over a hundredfold on 17 of 75 faces. Both searches share their potentials and their rules for sites, and can miss the same path. These are calculated steps on ideal slabs, and no forecast of whether or where a film grows, even where the methods agree. A rule that we built on such steps called 22 of 50 published cases of selective deposition rightly (44%), where always saying “no selectivity” gets 25."], "members": [{"member": "amorphous HfO₂ with 6.7 OH per nm²", "note": "Hf(NMe₂)₄ → HfC₈H₂₄N₄(H)*, with what it took from the face in brackets. Its top is a constrained structure, and no saddle.", "r²SCAN+rVV10": -0.63, "rev-vdW-DF2": -0.31, "optB88-vdW": -0.76, "HSE06-D3(BJ)": -0.39, "ωB97M-V": -0.65}, {"member": "bare Ru(0001)", "note": "Hf(NMe₂)₄ → C₈H₂₃HfN₄* + H*, by C–H scission. Its top is a constrained structure, and no saddle.", "r²SCAN+rVV10": 4.73, "rev-vdW-DF2": 5.39, "optB88-vdW": 4.79}]}, {"quantity": "the whole precursor's adsorption energy on the layer with one molecule missing, in eV", "methods_and_checks": ["Plane-wave PAW DFT on slabs in the DFT code. Learned potentials proposed the structures, r²SCAN+rVV10 converged them, and any other method is a single point on those. Energies have no zero-point terms. Each member has the fastest of its searched reactions, by transition-state theory at 250 °C and 10 Pa, so the sort can change along the series. A product can fall back until its by-product leaves, or until a further step uses it up, which is assumed to take a second. An H atom that splits off an arriving molecule on a metal is assumed not to return. The layer is one packing in a small periodic cell, on an ideal slab, and a missing molecule repeats in every cell. A real layer has a range of gaps, and boundaries and dirt, and can spread aside to make room. A co-reactant can also change it, as by hydrolysing a silane's remaining ligands. So these numbers don't say whether a real film grows. No barrier in a layer has been checked against a measurement. Forty cases on layers were searched again, from another seed and with twice the effort. In r²SCAN+rVV10, 76 bound states moved by 0.06 eV on average (5% of the binding), and three were lower by 0.2 to 0.9 eV. 126 reactions' tops moved by 0.15 eV (13% of their mean distance from the gas's level): 12 were lower by 0.2 to 1.3 eV, and 14 higher by 0.2 to 1.0. So the fastest rate at 250 °C moved over a hundredfold on 17 of 75 faces. Both searches share their potentials and their rules for sites, and can miss the same path. These are calculated steps on ideal slabs, and no forecast of whether or where a film grows, even where the methods agree. A rule that we built on such steps called 22 of 50 published cases of selective deposition rightly (44%), where always saying “no selectivity” gets 25."], "members": [{"member": "amorphous HfO₂ with 6.7 OH per nm²", "r²SCAN+rVV10": -0.94, "rev-vdW-DF2": -0.59, "optB88-vdW": -1.04, "HSE06-D3(BJ)": -0.84, "ωB97M-V": -1.07}, {"member": "bare Ru(0001)", "r²SCAN+rVV10": -0.57, "rev-vdW-DF2": -0.43, "optB88-vdW": -0.75}]}, {"quantity": "the energy of the fastest reaction's top on the layer with one molecule missing, from the reactants, in eV", "methods_and_checks": ["Plane-wave PAW DFT on slabs in the DFT code. Learned potentials proposed the structures, r²SCAN+rVV10 converged them, and any other method is a single point on those. Energies have no zero-point terms. Each member has the fastest of its searched reactions, by transition-state theory at 250 °C and 10 Pa, so the sort can change along the series. A product can fall back until its by-product leaves, or until a further step uses it up, which is assumed to take a second. An H atom that splits off an arriving molecule on a metal is assumed not to return. The layer is one packing in a small periodic cell, on an ideal slab, and a missing molecule repeats in every cell. A real layer has a range of gaps, and boundaries and dirt, and can spread aside to make room. A co-reactant can also change it, as by hydrolysing a silane's remaining ligands. So these numbers don't say whether a real film grows. No barrier in a layer has been checked against a measurement. Forty cases on layers were searched again, from another seed and with twice the effort. In r²SCAN+rVV10, 76 bound states moved by 0.06 eV on average (5% of the binding), and three were lower by 0.2 to 0.9 eV. 126 reactions' tops moved by 0.15 eV (13% of their mean distance from the gas's level): 12 were lower by 0.2 to 1.3 eV, and 14 higher by 0.2 to 1.0. So the fastest rate at 250 °C moved over a hundredfold on 17 of 75 faces. Both searches share their potentials and their rules for sites, and can miss the same path. These are calculated steps on ideal slabs, and no forecast of whether or where a film grows, even where the methods agree. A rule that we built on such steps called 22 of 50 published cases of selective deposition rightly (44%), where always saying “no selectivity” gets 25."], "members": [{"member": "amorphous HfO₂ with 6.7 OH per nm²", "note": "O–H* + Hf(NMe₂)₄ → O–Hf(NMe₂)₃* + HNMe₂. Its top is a constrained structure, and no saddle. Somewhere on its path other bonds changed too, or an inhibitor was pushed up.", "r²SCAN+rVV10": -1.11, "rev-vdW-DF2": -0.79, "optB88-vdW": -1.24, "HSE06-D3(BJ)": -0.97, "ωB97M-V": -1.14}, {"member": "bare Ru(0001)", "note": "Hf(NMe₂)₄ → C₈H₂₃HfN₄* + H*, by C–H scission. Its product has a HfC₈H₂₃N₄ with no bond to the face or the layer. Whether that would stay wasn't calculated.", "r²SCAN+rVV10": 1.13, "rev-vdW-DF2": 1.57, "optB88-vdW": 0.97}]}]}